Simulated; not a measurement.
{"material": "amorphous As₅₂Te₄₈", "family": "chalcogenide glasses", "design": {"Ge": 0, "As": 52, "Sb": 0, "Si": 0, "Ga": 0, "chalcogens": {"Te": 100}}, "nominal_atomic_percent": {"As": 52, "Te": 48.0}, "method": "One small cell of this glass, which a learned potential quenched from the melt. r²SCAN-D3 in the DFT code relaxed the atoms without spin, in a cell whose volume the potential had set, and HSE06 was run on the result. A gap lies between a cell's highest filled and lowest empty levels at Γ. The gap without tail states leaves about four orbitals per hundred atoms out of each band. The formation energy is from the elements' crystals, with no correction. The quench is many orders of magnitude faster than any real melt's, and the glass has no hydrogen or pores, so a deposited film may be denser or lighter. This composition may crystallise or unmix when it is really melted. In tests r²SCAN-D3 lowered the potential's resting cells by 20 to 75 meV/atom, so the potential's structures are approximate.", "check_against_measurements": "None of these values has been checked against measurements.", "atoms_in_the_cell": {"As": 42, "Te": 39}, "shows_crystalline_order": false, "formation_energy_ev_per_atom": 0.122, "r2scan_gap_ev": 0.258, "r2scan_gap_without_tail_states_ev": 0.963, "hse06_gap_ev": 0.414, "hse06_gap_without_tail_states_ev": 1.281, "relaxation": {"converged": true, "steps": 36, "energy_change_ev": -3.456, "largest_force_left_ev_per_angstrom": 0.049}, "structure_from_the_learned_potential": {"cubic_cell_side_angstrom": 13.644, "positions_angstrom": {"As": [[5.838, 7.586, 7.768], [12.994, 8.189, 5.992], [12.039, 10.758, 13.062], [1.776, 0.456, 7.597], [8.25, 3.938, 4.224], [6.333, 12.651, 13.425], [4.42, 7.711, 9.819], [12.99, 10.187, 4.477], [0.808, 11.07, 12.495], [13.223, 4.229, 1.311], [10.86, 12.717, 11.962], [0.491, 6.832, 4.19], [0.368, 8.806, 2.667], [12.409, 8.275, 10.954], [4.611, 12.995, 5.812], [1.423, 0.385, 4.206], [5.423, 9.349, 0.875], [12.035, 0.925, 8.762], [7.24, 2.389, 8.584], [13.234, 12.921, 7.309], [2.336, 13.08, 9.826], [2.96, 4.557, 10.547], [0.288, 11.737, 10.166], [5.238, 5.477, 10.55], [6.016, 12.604, 9.304], [2.815, 7.506, 4.809], [6.663, 7.897, 12.901], [12.865, 0.156, 10.985], [4.709, 13.606, 1.451], [6.713, 12.265, 6.952], [0.033, 5.422, 12.841], [12.647, 3.574, 11.525], [10.675, 3.439, 3.832], [10.796, 5.127, 10.913], [1.61, 10.951, 5.253], [2.249, 6.575, 9.256], [11.549, 6.696, 12.705], [8.969, 9.304, 7.096], [2.613, 9.577, 3.425], [5.04, 1.233, 9.021], [7.445, 1.548, 4.484], [7.398, 10.842, 1.181]], "Te": [[1.462, 9.239, 7.269], [2.668, 5.031, 7.086], [11.193, 10.168, 8.234], [8.768, 4.652, 6.725], [2.43, 1.22, 12.133], [1.728, 3.052, 4.037], [5.093, 1.701, 11.641], [5.486, 5.121, 6.877], [0.483, 2.553, 8.471], [8.707, 1.663, 10.627], [11.789, 2.43, 0.078], [6.447, 7.503, 3.387], [11.516, 4.185, 6.218], [9.258, 0.039, 2.939], [8.432, 2.061, 0.852], [5.456, 12.052, 3.454], [4.056, 6.166, 2.899], [12.339, 6.356, 9.102], [9.98, 9.457, 3.185], [9.788, 7.552, 5.224], [8.22, 4.03, 12.288], [12.113, 12.252, 1.629], [8.683, 9.584, 12.861], [4.918, 1.94, 5.667], [1.27, 8.574, 11.77], [11.158, 5.667, 2.524], [1.15, 12.994, 1.747], [9.746, 12.129, 9.61], [8.512, 0.687, 6.867], [5.813, 2.361, 1.809], [2.206, 3.085, 1.317], [4.504, 10.948, 12.608], [3.884, 11.139, 8.814], [12.578, 0.387, 5.013], [3.895, 5.569, 12.807], [9.412, 11.57, 4.902], [5.685, 9.377, 5.722], [7.569, 6.071, 0.913], [8.117, 7.697, 9.06]]}}, "structure_relaxed_by_dft": {"cubic_cell_side_angstrom": 13.644, "positions_angstrom": {"As": [[5.683, 8.021, 7.946], [13.212, 8.325, 6.025], [11.99, 10.428, 13.018], [1.989, 0.132, 7.927], [8.579, 4.192, 4.584], [6.134, 12.631, 13.342], [4.678, 7.878, 10.192], [13.028, 10.082, 4.142], [0.811, 10.725, 12.801], [12.816, 3.59, 0.921], [10.941, 12.352, 11.826], [0.395, 6.738, 4.276], [0.125, 8.419, 2.423], [12.388, 8.025, 11.074], [4.689, 13.404, 5.567], [1.153, 0.462, 4.319], [5.578, 9.163, 0.69], [12.351, 0.864, 9.135], [7.011, 2.648, 8.673], [13.415, 12.676, 7.838], [2.592, 12.73, 10.119], [2.701, 5.15, 10.772], [0.538, 11.385, 10.425], [5.14, 5.476, 10.696], [6.032, 12.907, 9.221], [2.728, 7.614, 4.553], [6.87, 7.943, 12.601], [13.072, 13.469, 11.273], [4.535, 13.457, 1.418], [6.697, 12.592, 6.862], [13.297, 5.033, 12.611], [12.011, 4.011, 10.749], [10.826, 3.254, 3.947], [10.013, 5.442, 11.2], [1.797, 10.939, 4.426], [2.364, 7.265, 9.439], [11.419, 6.656, 12.875], [9.067, 9.204, 6.823], [2.462, 9.284, 2.714], [4.844, 1.448, 8.981], [7.475, 1.951, 4.612], [7.463, 10.828, 0.873]], "Te": [[1.718, 9.706, 6.794], [2.746, 5.593, 7.327], [11.353, 9.919, 7.953], [9.132, 4.929, 7.024], [2.079, 1.977, 12.045], [0.968, 3.114, 4.729], [4.968, 1.906, 11.65], [5.495, 5.453, 7.319], [0.999, 2.333, 8.983], [8.276, 1.785, 10.785], [11.226, 1.708, 13.532], [6.347, 6.866, 3.879], [12.207, 3.667, 6.12], [10.055, 0.326, 3.37], [8.781, 1.939, 1.175], [5.991, 12.569, 3.422], [3.895, 5.667, 3.213], [12.685, 6.079, 9.205], [10.141, 9.259, 3.018], [10.005, 7.236, 5.259], [8.154, 4.292, 12.689], [12.076, 11.728, 1.663], [8.323, 10.093, 12.108], [4.981, 2.416, 5.409], [1.115, 8.173, 12.246], [11.29, 5.251, 2.276], [0.642, 0.102, 1.659], [10.07, 11.997, 9.311], [8.362, 1.047, 6.95], [5.151, 2.373, 1.404], [2.277, 2.719, 1.33], [4.317, 10.829, 12.729], [4.164, 11.122, 8.679], [12.575, 13.346, 5.433], [3.939, 5.802, 13.029], [9.14, 11.51, 4.341], [5.68, 9.227, 4.858], [8.218, 6.608, 0.783], [8.104, 7.995, 8.92]]}}, "run_times": ["a learned potential's quench at 0.5 K/ps in LAMMPS, 4 melts to a run, 4 runs (400 atoms): 5,755 to 6,341 s each on 4 vCPUs (AMD EPYC).", "a learned potential's quench of 6 small cells in LAMMPS (81 atoms): 213 s on 4 vCPUs (AMD EPYC).", "r²SCAN-D3 relaxation, 6 runs (80 to 81 atoms): 143 to 924 s each on 16 vCPUs (AMD EPYC, Intel Xeon).", "r²SCAN-D3 single point, 6 runs (80 to 81 atoms): 12 to 24 s each on 16 vCPUs (Intel Xeon).", "HSE06 single point, 6 runs (80 to 81 atoms): 33 to 65 s each on 16 vCPUs (AMD EPYC, Intel Xeon)."]}